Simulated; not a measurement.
{"material": "Fm-3m MgO(100) on F-43m CdTe(100)", "family": "junctions of semiconductors and insulators", "design": {"substrate": "CdTe", "film": "MgO", "fit": 1}, "method": "One abrupt interface between two stoichiometric slabs in vacuum, at 0 K, with the film strained to the substrate. Indices are on the axes of each space group's standard setting. Each crystal was relaxed beforehand in r²SCAN+rVV10 in VASP. The learned potential PET-MAD ranked its faces and endings, and with D3 chose the arrangement, and but for magnetic metals and some other magnets set the film's thinning and inner displacements and each slab's far face, which DFT holds as they are. r²SCAN+rVV10 in our DFT code (PAW, 480 eV, dipole correction) relaxed up to 6 Å on each side of the interface, and the same atoms of each slab alone, for up to three pairs of endings. The values are those of the pair with the highest work of separation less the cost of its two cuts, which is the potential's less what the bare slabs gain in DFT. Band edges are those of the unstrained bulk crystals in HSE06, plus any spin–orbit shift from r²SCAN in VASP, lined up by the atoms' potentials in each slab's middle, and followed to the interface along any field there.", "check_against_measurements": {"summary": "The valence offsets were compared with published measurements on 103 pairs, whatever face was measured, and the conduction offsets on 40, many of them derived from measured gaps. They were 0.91 and 0.93 eV off (root mean square). Half of the valence offsets were within 0.38 eV, but 19 missed by over 1 eV, and the worst by 3.9 eV. Sorted afterwards, those with a face that is said to be made neutral by a partly filled plane, or with a warning of a field, did no better than predicting no change, and those with a gap of over 6 eV were about 1.2 eV off. The work and the dipole are unchecked. About a fifth of the library was added after this comparison: most of its magnets, ordered alloys and semimetals, every crystal of over 24 atoms, and those with Pr, Nd or a noble gas.", "properties": {"valence offset": {"bar": "missed, with a mean error in a change of 0.92 eV, against a bar of 0.35 and 1.76 for predicting no change", "least_change_taken_as_resolved": "0.95 eV"}, "conduction offset": {"bar": "missed, with a mean error in a change of 0.70 eV, against a bar of 0.35 and 1.42 for predicting no change", "least_change_taken_as_resolved": "0.95 eV"}}}, "known_limit": "Our DFT code often warns that a k-mesh, which is shifted off Γ, lacks the crystal's symmetry. For 107 bulk crystals with that warning, the HSE06 gaps were within 0.1 eV of VASP's. Its effect on the slabs is untested.", "warnings": ["Nothing tests how far the two crystals would react in time, or whether this interface could be grown. Other faces, endings or oxygen contents can give very different values."], "caution": "Some of these results are doubtful; see the notes after them.", "substrate": {"formula": "CdTe", "space_group": "F-43m", "lattice_lengths_A": [6.527, 6.527, 6.527], "face": "(100)", "cells_in_the_ending": 2, "outer_planes_before_relaxing": "Cd, Te₂ at 1.6 Å", "on_the_relaxed_bare_face": "each element's outermost atom lies at a depth of 0.0 Å for Cd and 0.0 Å for Te", "hse06_gap_eV": 1.29, "r2scan_rvv10_gap_without_spin_orbit_coupling_eV": 1.17, "spin_orbit_coupling_included": true, "bare_ionisation_energy_eV": 5.31, "bare_electron_affinity_eV": 4.01}, "film": {"formula": "MgO", "space_group": "Fm-3m", "lattice_lengths_A": [4.185, 4.185, 4.185], "face": "(100)", "cells_in_the_ending": 1, "outer_planes_before_relaxing": "MgO, MgO at 2.1 Å", "on_the_relaxed_bare_face": "each element's outermost atom lies at a depth of 0.0 Å for O and 0.0 Å for Mg", "note": "The lattice lengths are the unstrained crystal's, and the bare levels the strained film's.", "hse06_gap_eV": 6.69, "r2scan_rvv10_gap_without_spin_orbit_coupling_eV": 5.78, "spin_orbit_coupling_included": false, "bare_ionisation_energy_eV": 6.24, "bare_electron_affinity_eV": -0.45}, "fit": "5 cells of MgO(100) on 2 of CdTe(100), with [031] along [001], in 42.6 Å² and 118 atoms; the film is strained by −1.4% and −1.4% in the plane and +1.0% along its normal", "values": {"valence_offset_eV": -2.1, "conduction_offset_eV": 3.3, "work_of_separation_J_per_m2": 0.42, "shortest_distance_across_A": 2.4, "interface_dipole_eV": -1.16, "alignment": "straddling (type I), with the lower conduction edge in CdTe and the higher valence edge in CdTe"}, "standard_errors": {}, "definitions": {"valence_offset_eV": "The film's valence edge less the substrate's.", "conduction_offset_eV": "The film's conduction edge less the substrate's.", "work_of_separation_J_per_m2": "The energy to part the interface into two relaxed slabs, with the film still strained.", "shortest_distance_across_A": "The shortest distance between an atom of the substrate and one of the film.", "interface_dipole_eV": "How far joining raises the film's levels against the substrate's, from where a common vacuum level puts them."}, "search": ["the learned potential PET-MAD, with D3's dispersion, relaxed 32 placings of 2 pairs of endings, and has a work of separation of 0.48 J/m² for this one", "CdTe(100) is made neutral by a partly filled outer plane, and ends, before relaxing and in 2 cells of its face, in Cd, Te₂ at 1.6 Å", "MgO ends, before relaxing and in one cell of its face, in MgO, MgO at 2.1 Å"], "other_endings": ["in the same DFT with CdTe ending in Te, Cd₂ at 1.6 Å, which ranks 0.49 J/m² behind: valence offset −0.36 eV, conduction offset +5.04 eV, dipole −0.37 eV and work of separation 0.18 J/m², with a bare ionisation energy of 6.25 eV for CdTe and Mg–Te nearest across (its joined cell's furthest atom, of Cd, moved 0.64 Å)"], "bonding": "shortest distance across 2.40 Å (O–Cd, the film's atom first); contacts within 1.17 times their covalent radii and 0.7 Å of both atoms' shortest: O–Cd 2.3 per nm² at 2.40 Å", "structure": {"cell_A": [[4.615, 4.615, 0.0], [-4.615, 4.615, 0.0], [0.0, 0.0, 53.76]], "symbols": "Cd Te Te Cd Cd Te Te Cd Cd Te Te Cd Cd Te Te Cd Cd Te Te Cd Cd Te Te Cd Cd Te Te Cd Mg O Mg O Mg O Mg O Mg O Mg O Mg O Mg O Mg O Mg O Mg O Mg O Mg O Mg O Mg O Mg O Mg O Mg O Mg O Mg O Mg O Mg O Mg O Mg O Mg O Mg O Mg O Mg O Mg O Mg O Mg O Mg O Mg O Mg O Mg O Mg O Mg O Mg O Mg O Mg O Mg O Mg O Mg O Mg O Mg O", "substrate_atoms": 28, "positions_from_the_learned_potential_A": [[-2.31, 6.92, 6.99], [-0.32, 2.31, 7.02], [0.32, 6.92, 7.02], [0.0, 0.0, 8.7], [0.0, 4.62, 8.7], [2.31, 4.6, 10.35], [-2.31, 4.63, 10.35], [-2.31, 6.92, 11.98], [-2.31, 2.31, 11.98], [0.0, 2.31, 13.61], [-0.0, 6.92, 13.61], [-4.62, 4.62, 15.24], [0.0, 4.62, 15.24], [2.31, 4.62, 16.87], [-2.31, 4.62, 16.87], [-2.31, 6.92, 18.5], [-2.31, 2.31, 18.5], [-0.0, 2.31, 20.14], [-0.0, 6.92, 20.14], [-4.62, 4.62, 21.77], [0.0, 4.62, 21.77], [2.29, 4.65, 23.41], [-2.3, 4.57, 23.41], [2.29, 2.3, 24.93], [2.29, 6.92, 25.09], [0.06, 1.99, 26.68], [-0.09, 7.23, 26.68], [-0.04, 4.61, 27.2], [4.54, 4.6, 46.76], [0.85, 7.37, 46.77], [0.85, 7.37, 44.65], [4.54, 4.6, 44.63], [1.77, 5.52, 42.54], [0.85, 7.37, 42.53], [0.85, 7.37, 40.43], [-1.92, 3.67, 40.43], [4.54, 4.6, 38.31], [0.85, 7.37, 38.31], [0.85, 7.37, 36.2], [-0.99, 6.44, 36.2], [4.54, 4.6, 34.08], [0.85, 7.37, 34.11], [0.84, 7.37, 31.98], [4.54, 4.6, 32.01], [4.54, 4.6, 29.82], [0.86, 7.37, 29.94], [-1.92, 3.68, 46.76], [-1.0, 1.83, 46.77], [-1.0, 1.83, 44.65], [-1.92, 3.68, 44.63], [4.54, 4.6, 42.54], [-1.0, 1.83, 42.53], [-0.99, 1.83, 40.43], [0.85, 2.75, 40.43], [-1.92, 3.67, 38.31], [-0.99, 1.83, 38.31], [-0.99, 1.83, 36.2], [1.78, 5.52, 36.2], [-1.92, 3.68, 34.08], [-1.0, 1.83, 34.1], [-0.99, 1.83, 31.98], [-1.91, 3.68, 32.0], [-1.94, 3.66, 29.9], [-1.01, 1.83, 29.93], [-1.0, 6.44, 46.76], [-0.07, 4.6, 46.77], [-0.07, 4.6, 44.65], [-1.0, 6.44, 44.63], [0.85, 2.75, 42.54], [-0.07, 4.6, 42.53], [-0.07, 4.6, 40.43], [1.78, 5.52, 40.43], [-0.99, 6.44, 38.31], [-0.07, 4.6, 38.31], [-0.07, 4.6, 36.2], [-1.92, 3.67, 36.2], [-1.0, 6.44, 34.08], [-0.07, 4.6, 34.11], [-0.07, 4.6, 31.98], [-0.99, 6.43, 31.99], [-0.99, 6.48, 29.81], [-0.07, 4.6, 29.73], [1.77, 5.52, 46.76], [2.7, 3.68, 46.77], [2.7, 3.68, 44.65], [1.77, 5.52, 44.63], [-1.0, 6.44, 42.54], [2.7, 3.68, 42.53], [2.7, 3.67, 40.43], [4.54, 4.6, 40.43], [1.78, 5.52, 38.31], [2.7, 3.67, 38.31], [2.7, 3.67, 36.2], [0.85, 2.75, 36.2], [1.78, 5.52, 34.08], [2.7, 3.67, 34.1], [2.7, 3.67, 31.96], [1.76, 5.51, 32.0], [1.8, 5.54, 29.91], [2.68, 3.69, 29.87], [0.85, 2.75, 46.76], [-2.84, 5.52, 46.77], [-2.84, 5.52, 44.65], [0.85, 2.75, 44.63], [-1.92, 3.68, 42.54], [-2.84, 5.52, 42.53], [-2.84, 5.52, 40.43], [-0.99, 6.44, 40.43], [0.85, 2.75, 38.31], [-2.84, 5.52, 38.31], [-2.84, 5.52, 36.2], [4.54, 4.6, 36.2], [0.85, 2.75, 34.08], [-2.84, 5.52, 34.1], [-2.84, 5.53, 31.96], [0.85, 2.76, 31.98], [0.85, 2.72, 29.8], [-2.83, 5.51, 29.87]], "relaxed_positions_A": [[-2.31, 6.92, 6.99], [-0.32, 2.31, 7.02], [0.32, 6.92, 7.02], [0.0, 0.0, 8.7], [0.0, 4.62, 8.7], [2.31, 4.6, 10.35], [-2.31, 4.63, 10.35], [-2.31, 6.92, 11.98], [-2.31, 2.31, 11.98], [0.0, 2.31, 13.61], [0.0, 6.92, 13.61], [-4.62, 4.62, 15.24], [0.0, 4.62, 15.24], [2.31, 4.62, 16.87], [-2.31, 4.62, 16.87], [-2.31, 6.92, 18.5], [-2.31, 2.31, 18.5], [0.0, 2.31, 20.14], [0.0, 6.92, 20.14], [-4.62, 4.62, 21.77], [0.0, 4.62, 21.77], [2.29, 4.64, 23.38], [-2.3, 4.59, 23.38], [2.29, 2.31, 24.96], [2.29, 6.92, 25.04], [0.03, 2.0, 26.65], [-0.05, 7.22, 26.65], [-0.03, 4.61, 27.31], [4.55, 4.6, 46.82], [0.85, 7.37, 46.83], [0.85, 7.37, 44.72], [4.55, 4.6, 44.7], [1.78, 5.52, 42.61], [0.85, 7.37, 42.59], [0.86, 7.37, 40.49], [-1.91, 3.68, 40.49], [4.55, 4.6, 38.38], [0.86, 7.37, 38.38], [0.86, 7.37, 36.26], [-0.99, 6.45, 36.26], [4.55, 4.6, 34.14], [0.86, 7.37, 34.15], [0.85, 7.37, 32.03], [4.55, 4.6, 32.04], [4.55, 4.6, 29.87], [0.86, 7.36, 29.96], [-1.91, 3.68, 46.82], [-0.99, 1.83, 46.83], [-0.99, 1.83, 44.72], [-1.92, 3.68, 44.7], [4.55, 4.6, 42.61], [-0.99, 1.83, 42.59], [-0.99, 1.83, 40.49], [0.86, 2.75, 40.49], [-1.91, 3.68, 38.38], [-0.99, 1.83, 38.38], [-0.99, 1.83, 36.26], [1.78, 5.52, 36.26], [-1.91, 3.68, 34.15], [-0.99, 1.83, 34.15], [-0.98, 1.83, 32.03], [-1.9, 3.69, 32.03], [-1.94, 3.66, 29.94], [-0.99, 1.84, 29.95], [-0.99, 6.45, 46.82], [-0.07, 4.6, 46.83], [-0.07, 4.6, 44.72], [-0.99, 6.45, 44.7], [0.86, 2.75, 42.61], [-0.07, 4.6, 42.59], [-0.07, 4.6, 40.49], [1.78, 5.52, 40.49], [-0.99, 6.45, 38.38], [-0.07, 4.6, 38.38], [-0.07, 4.6, 36.26], [-1.91, 3.68, 36.26], [-0.99, 6.45, 34.14], [-0.07, 4.6, 34.15], [-0.07, 4.6, 32.05], [-0.99, 6.43, 32.02], [-1.0, 6.49, 29.88], [-0.07, 4.6, 29.71], [1.78, 5.52, 46.82], [2.7, 3.68, 46.83], [2.7, 3.68, 44.72], [1.78, 5.52, 44.7], [-0.99, 6.45, 42.61], [2.7, 3.68, 42.59], [2.7, 3.68, 40.49], [4.55, 4.6, 40.49], [1.78, 5.52, 38.38], [2.7, 3.68, 38.38], [2.7, 3.68, 36.26], [0.86, 2.75, 36.26], [1.78, 5.52, 34.15], [2.7, 3.67, 34.14], [2.7, 3.68, 32.01], [1.76, 5.51, 32.03], [1.81, 5.54, 29.95], [2.69, 3.69, 29.9], [0.85, 2.76, 46.82], [-2.84, 5.52, 46.83], [-2.84, 5.52, 44.72], [0.85, 2.75, 44.7], [-1.91, 3.68, 42.61], [-2.84, 5.52, 42.59], [-2.84, 5.52, 40.49], [-0.99, 6.45, 40.49], [0.86, 2.75, 38.38], [-2.84, 5.52, 38.38], [-2.84, 5.52, 36.26], [4.55, 4.6, 36.26], [0.86, 2.75, 34.14], [-2.84, 5.53, 34.14], [-2.84, 5.53, 32.01], [0.86, 2.77, 32.02], [0.86, 2.71, 29.87], [-2.82, 5.51, 29.9]], "largest_force_eV_per_A": 0.053}, "notes_on_the_results": {"warnings": ["CdTe's bare levels, and so the dipole, are those of its partly filled plane, and may be far from a real surface's. So may the line-up, where the crystals hardly bond.", "Alone, the slab of CdTe has rearranged, moving an atom of Cd by 1.6 Å, much as in the joined cell. Its bare levels are that slab's, and the work is measured against it."]}, "run_times": ["structure search with the learned potential PET-MAD and D3 (118 atoms): 128 s on 16 vCPUs (Intel Xeon).", "r²SCAN+rVV10 potentials and edges of a bulk crystal in our DFT code, 2 runs (2 atoms): 4 to 6 s each on 16 vCPUs (AMD EPYC, Intel Xeon).", "HSE06 band edges of a bulk crystal in our DFT code, 2 runs (2 atoms): 4 to 9 s each on 16 vCPUs (AMD EPYC).", "r²SCAN+rVV10 relaxation of a slab in our DFT code, 5 runs (28 to 118 atoms): 25 to 1,278 s each on 16 vCPUs (AMD EPYC).", "r²SCAN+rVV10 single point of a slab in our DFT code, 5 runs (28 to 118 atoms): 20 to 188 s each on 16 vCPUs (AMD EPYC)."]}